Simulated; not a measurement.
{"property": "local vibrational modes of a defect", "host": "zinc-blende CdTe", "formula": "CdTe", "defect": "As on a site of Te paired with P on a site of Te", "symbol": "As_Te–P_Te", "charge": "+2", "space_group_of_the_host": "F-43m", "series": ["Local modes of P on a site of Te paired with another defect, in zinc-blende CdTe", "Local modes of As_Te–P_Te in zinc-blende CdTe, by charge", "Local modes of As_Te–P_Te(+2) across hosts"], "method": "Every value is calculated by DFT, and not measured, in the plane-wave PAW program VASP 6.6.1, and is in the meta-GGA r²SCAN unless it's under another method's name. The cell has 64 sites, on the lattice of r²SCAN in our DFT code, with a shifted 2×2×2 k-mesh, a cutoff of 500 eV and the PAW files As_GW, Cd_GW, P_GW and Te_GW. Its charge has a uniform background, and its forces no correction for that. Each run began with a rough one in PBEsol, from neutral atoms, whose mismatch in charge can set off a BRMIX warning there. The form and spin that it starts from were the lowest at this charge in HSE06, in a search of many sites, shapes and spins in our DFT code, on an earlier build, in which this charge is stable for some Fermi levels. That leaves out states whose carrier spreads into the host's bands. Such a search misses a lower form in about 4% of cases. r²SCAN relaxed that start, and moved the light atom (P#1) by ±0.02 Å along three axes. The other force constants began as the perfect supercell's in r²SCAN, with guessed springs for new bonds. Those that a local mode needs were then calculated, by further moves along it, until at least 95% of it lay along calculated moves. That analysis is by our own code. To compare methods, r²SCAN, the screened hybrid HSE06 and the GGAs PBEsol and RPBE were each set to relax the defect in a cell of 64 sites with one k-point, and to move it there along the highest of those modes, up to three (only the highest of a degenerate set), allowing for a small change in their shape. All keep that one lattice. Each method's own would change its values. There is no dispersion term, spin–orbit coupling, temperature or zero-point expansion of the lattice.", "lab_check": "For modes of heavier atoms, r²SCAN passed a check against 45 measured lines in semiconductors, with none in an oxide. It found no mode for one. Its harmonic values of the rest were 2.0% off on average and 9% at worst, and its changes between defects in one host were 8% off, with the right sign in 269 of the 270 that were over 3%. HSE06 was about 2% off, and PBEsol and RPBE 3 to 4% too low. Over both H and heavier atoms, 45 isotope shifts were 4.6% off. Most of the measured lines were read in abstracts, reviews and tables, and no mode in a gap of the host's bands was among them.", "known_error": "No larger cell was tried in this host. In silicon, a cell of this size with this k-mesh mostly gave wavenumbers up to 3% lower than one of 216 sites, and another structure for H beside Pt or Ag. Harder PAW files at 950 eV changed 115 defects' modes by 0.5% on average and 7% at most. Moving every atom changed three defects' by at most 0.2%. A mode near a band's edge can count as local in one cell and not in another, and one can be missed if it's weakly localised, above all in a gap, or if it lies mostly on a displaced neighbour. Under 1,000 cm⁻¹ HSE06's values, which come from its forces, are now and then rough. ", "definitions": "A local mode here lies outside the perfect crystal's phonon bands (over 1% above their top, or in a gap and 2.5% clear of them), and has at least 30% of its kinetic energy on the light atoms and their neighbours. The defect's other atoms may have modes of their own, which are given apart, and only where they were calculated and lie over 2% above the bands. The point group is that of the atoms within about 3 Å of the defect, to 0.05 Å. Modes that it makes degenerate are given as one, at their mean, since the cell's shape and its k-points can split them, and can lower the point group too. Wavenumbers are harmonic unless they're called anharmonic, and are for each element's commonest isotope. Whether a mode shows in infrared absorption or Raman scattering isn't calculated. A light atom's force constants and own wavenumbers are with every other atom held, along its three principal axes, and aren't lines of a spectrum. Its quartiles are those of the wavenumbers among which its kinetic energy along that axis is shared once all atoms move. Inside the host's bands these are rough, since they rest mostly on the perfect crystal's force constants, and are no sharp lines. A small v is a vacancy.", "notes": ["In the search this charge was not stable in r²SCAN, so it may not occur in equilibrium."], "structure_in_r²SCAN": {"shape": "One As lies between the sites, with 1 P at 2.34 Å, 2 Cd at 2.63 to 2.84 Å and 1 Te at 2.72 Å. One P lies between the sites, with 1 As at 2.34 Å and 3 Cd at 2.51 to 2.59 Å. A 4-fold site of Te is empty, 2.00 Å from the As and 3.53 Å from the P. A 4-fold site of Te is empty, 3.58 Å from the As and 1.25 Å from the P. The two empty sites are 4.64 Å apart. Those two atoms are 2.34 Å apart.", "point_group": "C1", "atoms_Å": {"P#1": "0.000 0.000 0.000", "As#2": "-0.904 -1.736 1.273", "Cd#3": "2.394 -0.461 0.583", "Cd#4": "-1.114 2.151 0.907", "Cd#5": "-1.067 -0.709 -2.252", "Cd#6": "2.519 -4.409 4.629", "Cd#7": "2.491 2.876 -2.769", "Cd#8": "-1.591 -0.703 3.825", "Te#9": "-2.932 -2.173 -0.494", "Te#10": "-3.192 1.183 2.577", "Cd#11": "-0.849 -4.313 0.736"}, "largest_force_left_eV/Å": 0.009}, "electrons_in_r²SCAN": {"net_spin_μB": 0, "least_gap_within_one_spin_at_the_k_point_eV": 1.32, "energies_of_other_net_spins_above_it_unrelaxed_with_64_sites_and_one_k_point_eV": {"2 μB": 1.18}}, "top_of_the_host's_phonon_bands_in_r²SCAN": "158 cm⁻¹, from the force constants of a perfect cell of 216 sites. Those lack the long-range field of the longest longitudinal optical waves, which may lie higher, or in a gap. Without that field a gap among the optical bands can also close, and a mode in it then isn't listed.", "local_modes": [{"r²SCAN_wavenumber_cm⁻¹": 328, "degeneracy": 1, "lies": "107% above the host's phonon bands", "motion": "It mainly stretches As#2–P#1.", "shares_of_its_kinetic_energy": {"P#1": 0.72, "As#2": 0.27}, "moves_for_a_longest_of_1": {"P#1": "0.45 0.80 -0.39", "As#2": "-0.12 -0.31 0.21"}, "changes_of_bonds_with_those_moves": {"P#1–As#2": 1.38, "P#1–Cd#3": -0.21, "P#1–Cd#4": -0.36}, "direction_of_P#1's_move": "18° from a ⟨111⟩ direction", "by_method_with_64_sites_and_one_k_point_cm⁻¹": {"r²SCAN": 328, "HSE06": 340, "PBEsol": 324, "RPBE": 326}, "methods'_range_as_%_of_their_mean": 4.8}, {"r²SCAN_wavenumber_cm⁻¹": 320, "degeneracy": 1, "lies": "102% above the host's phonon bands", "motion": "It mainly stretches Cd#3–P#1.", "shares_of_its_kinetic_energy": {"P#1": 0.89, "Cd#3": 0.08}, "moves_for_a_longest_of_1": {"P#1": "-0.90 0.29 -0.33", "As#2": "0.02 -0.06 0.02", "Cd#3": "0.15 -0.03 0.04", "Cd#4": "0.03 -0.04 -0.02", "Cd#5": "0.02 0.01 0.05"}, "changes_of_bonds_with_those_moves": {"P#1–Cd#3": 1.15, "P#1–Cd#4": -0.57, "P#1–Cd#5": -0.63}, "direction_of_P#1's_move": "26° from a ⟨100⟩ direction", "by_method_with_64_sites_and_one_k_point_cm⁻¹": {"r²SCAN": 321, "HSE06": 325, "PBEsol": 310, "RPBE": 319}, "methods'_range_as_%_of_their_mean": 4.7}, {"r²SCAN_wavenumber_cm⁻¹": 278, "degeneracy": 1, "lies": "76% above the host's phonon bands", "shares_of_its_kinetic_energy": {"P#1": 0.86, "Cd#4": 0.04, "Cd#5": 0.04, "As#2": 0.04}, "moves_for_a_longest_of_1": {"P#1": "-0.13 0.53 0.84", "As#2": "0.03 -0.03 -0.13", "Cd#4": "0.05 -0.09 -0.05", "Cd#5": "-0.04 -0.03 -0.11"}, "changes_of_bonds_with_those_moves": {"P#1–As#2": -0.18, "P#1–Cd#4": -0.91, "P#1–Cd#5": 0.94}, "direction_of_P#1's_move": "15° from a ⟨110⟩ direction", "by_method_with_64_sites_and_one_k_point_cm⁻¹": {"r²SCAN": 280, "HSE06": 284, "PBEsol": 272, "RPBE": 279}, "methods'_range_as_%_of_their_mean": 4.2}, {"r²SCAN_wavenumber_cm⁻¹": 205, "degeneracy": 1, "lies": "30% above the host's phonon bands", "motion": "It's mostly a motion of other atoms, with under a tenth of its kinetic energy on P#1.", "shares_of_its_kinetic_energy": {"As#2": 0.54, "Cd#11": 0.3, "P#1": 0.04, "Te#9": 0.03}, "moves_for_a_longest_of_1": {"P#1": "-0.02 -0.41 -0.01", "As#2": "0.06 -0.81 -0.58", "Cd#4": "-0.02 0.10 0.01", "Cd#5": "-0.01 -0.01 0.07", "Cd#8": "-0.01 0.01 0.12", "Te#9": "0.15 0.01 0.09", "Te#10": "-0.08 0.08 0.04", "Cd#11": "-0.18 0.53 0.23"}, "changes_of_bonds_with_those_moves": {"P#1–Cd#4": 0.44, "P#1–Cd#5": -0.19}}, {"r²SCAN_wavenumber_cm⁻¹": 168, "degeneracy": 1, "lies": "6% above the host's phonon bands, but so near them that the longest longitudinal optical waves, which the cell lacks, may reach it", "motion": "It's mostly a motion of other atoms, with under a tenth of its kinetic energy on P#1.", "shares_of_its_kinetic_energy": {"As#2": 0.36, "Te#9": 0.21, "Te#10": 0.15, "Cd#8": 0.07, "Cd#11": 0.03}, "moves_for_a_longest_of_1": {"P#1": "0.10 0.09 -0.10", "As#2": "-0.84 0.04 -0.54", "Cd#3": "0.13 0.01 0.05", "Cd#4": "-0.13 0.01 0.11", "Cd#5": "-0.07 -0.07 0.06", "Cd#6": "-0.05 0.00 0.05", "Cd#8": "-0.10 0.25 -0.22", "Te#9": "0.51 -0.01 0.26", "Te#10": "0.31 -0.36 -0.16", "Cd#11": "0.04 -0.13 -0.17"}, "changes_of_bonds_with_those_moves": {"P#1–As#2": 0.16, "P#1–Cd#4": 0.1}}], "modes_above_the_bands_on_the_defect's_other_atoms": [{"r²SCAN_wavenumber_cm⁻¹": 173, "atom_with_the_largest_share": "Cd (29%), 4.7 Å from the nearest light atom, with Te at 2.75 Å, Te at 2.76 Å and Te at 2.76 Å"}, {"r²SCAN_wavenumber_cm⁻¹": 172, "atom_with_the_largest_share": "Cd (30%), 6.9 Å from the nearest light atom, with Te at 2.75 Å, Te at 2.76 Å and Te at 2.76 Å"}, {"r²SCAN_wavenumber_cm⁻¹": 170, "atom_with_the_largest_share": "Te (20%), 4.3 Å from the nearest light atom, with Cd at 2.77 Å, Cd at 2.80 Å, Cd at 2.81 Å and Cd at 2.84 Å"}, {"r²SCAN_wavenumber_cm⁻¹": 165, "atom_with_the_largest_share": "Cd (32%), 6.9 Å from the nearest light atom, with Te at 2.75 Å, Te at 2.76 Å and Te at 2.76 Å"}], "light_atoms_in_r²SCAN": [{"atom": "P#1", "neighbours_Å": {"As#2": 2.335, "Cd#3": 2.507, "Cd#4": 2.587, "Cd#5": 2.59}, "principal_axes": [{"axis": "-0.97 0.08 -0.25", "force_constant_eV/Å²": 10.5, "own_wavenumber_cm⁻¹": 304, "quartiles_cm⁻¹": [320, 320, 320]}, {"axis": "-0.16 -0.93 0.32", "force_constant_eV/Å²": 9.25, "own_wavenumber_cm⁻¹": 285, "quartiles_cm⁻¹": [210, 330, 330]}, {"axis": "-0.20 0.35 0.92", "force_constant_eV/Å²": 7.72, "own_wavenumber_cm⁻¹": 260, "quartiles_cm⁻¹": [280, 280, 280]}]}], "bonds_by_method_with_64_sites_and_one_k_point_Å": {"P#1–As#2": {"r²SCAN": 2.334, "HSE06": 2.331, "PBEsol": 2.344, "RPBE": 2.351}}, "host_crystal": {"primitive_cell_Å": ["3.2787 -3.2787 0.0000", "-3.2787 0.0000 -3.2787", "3.2787 3.2787 0.0000"], "supercell_matrices": {"64 sites": [[-2, -4, -2], [-2, 0, 2], [-2, 0, -2]]}}, "run_times": ["r²SCAN relaxation, force constants and local modes, in VASP, in the small cell, on a 2×2×2 k-mesh (64 atoms): 15,626 s on 32 vCPUs (Intel Xeon).", "r²SCAN relaxation and displacements, in VASP, in the small cell (64 atoms): 1,086 s on 32 vCPUs (AMD EPYC).", "HSE06 relaxation and displacements, in VASP, in the small cell (64 atoms): 4,930 s on 32 vCPUs (Intel Xeon).", "PBEsol relaxation and displacements, in VASP, in the small cell (64 atoms): 513 s on 32 vCPUs (Intel Xeon).", "RPBE relaxation and displacements, in VASP, in the small cell (64 atoms): 532 s on 32 vCPUs (AMD EPYC).", "r²SCAN single point at another spin, in VASP, in the small cell (64 atoms): 129 s on 32 vCPUs (Intel Xeon)."]}